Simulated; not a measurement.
{"material": "R-3m HgIn(01-12) on Pnnm OsP₂(010)", "family": "metals on semiconductors and insulators", "design": {"substrate": "OsP2", "film": "HgIn", "fit": 1}, "method": "One abrupt interface between two stoichiometric slabs in vacuum, at 0 K, with the film strained to the substrate. Indices are on the axes of each space group's standard setting. Each crystal was relaxed beforehand in r²SCAN+rVV10 in VASP. The learned potential PET-MAD ranked its faces and endings, and with D3 chose the arrangement, and but for magnetic metals and some other magnets set the film's thinning and inner displacements and each slab's far face, which DFT holds as they are. r²SCAN+rVV10 in our DFT code (PAW, 480 eV, dipole correction) relaxed up to 6 Å on each side of the interface, and the same atoms of each slab alone, for up to three pairs of endings. The values are those of the pair with the highest work of separation less the cost of its two cuts, which is the potential's less what the bare slabs gain in DFT. Band edges are those of the unstrained bulk crystals in HSE06, plus any spin–orbit shift from r²SCAN in VASP, lined up by the atoms' potentials in each slab's middle, and followed to the interface along any field there.", "check_against_measurements": {"summary": "The barriers were compared with published measurements on 249 pairs, whatever face was measured and with a pair's two barriers related by its measured gap, and were 0.45 eV off for electrons and 0.53 for holes (root mean square), with the largest misses on wide gaps. Their differences between two substrates under one metal beat predicting none, though for electrons only narrowly without the gaps of over 5 eV, but those between two metals on one substrate didn't: they were 0.44 eV off against 0.38, though 70% of those measured at 0.2 eV or more had the right sign. The works were compared with those of 62 pairs, mostly from liquid drops on ceramics or glass and then raised by 28% (the median by which the solid metals' calculated surface energies exceed their liquids' measured surface tensions), and were 0.76 J/m² too high on average, most of all on nitrides, SiC and diamond, and their differences were worse than predicting none (1.04 against 0.54 J/m²). The dipole is unchecked. Where two metals' barriers were calculated to differ by 0.65 eV or more, the measured difference was typically a third of that, so a ranking of metals is the calculation's, and may not hold in real contacts. The 25 electron barriers that were calculated at 0.6 eV or less, with 1.5 eV or more for holes, were 0.5 eV too low on average. About a fifth of the library was added after this comparison: most of its magnets, ordered alloys and semimetals, every crystal of over 24 atoms, and those with Pr, Nd or a noble gas. Eleven electron barriers with those metals, seven of them Cr's, were then 0.77 eV off, or 0.43 without Cr on BN, which was 2.2 eV too low. Three more were stopped unfinished.", "properties": {"electron barrier": {"bar": "missed, with an error in a change of substrate of 0.63 eV, against a bar of 0.40 and 1.31 for predicting no change", "least_change_taken_as_resolved": "0.65 eV"}, "hole barrier": {"bar": "missed, with an error in a change of substrate of 0.80 eV, against a bar of 0.40 and 1.71 for predicting no change", "least_change_taken_as_resolved": "0.8 eV"}}, "failed": {"a barrier's change between two metals on one substrate": "an error of 0.44 eV, against a bar of 0.40 and 0.38 for predicting no change", "work of separation": "an error in a change of 1.04 J/m², against a bar of 0.45 and 0.54 for predicting no change"}}, "known_limit": "Against measurements of liquid metals on crystals with a gap, this method's works of separation did worse than predicting no change. They are those of ideal, clean faces, and can be many times the measured ones, above all on diamond, SiC and nitrides.", "warnings": ["Nothing tests how far the two crystals would react in time, or whether this interface could be grown. Other faces, endings or oxygen contents can give very different values."], "caution": "Some of these results are doubtful; see the notes after them.", "substrate": {"formula": "OsP2", "space_group": "Pnnm", "lattice_lengths_A": [5.088, 5.895, 2.931], "face": "(010)", "cells_in_the_ending": 1, "outer_planes_before_relaxing": "P, Os at 0.7 Å, P at 1.5 Å, P at 2.9 Å", "on_the_relaxed_bare_face": "each element's outermost atom lies at a depth of 0.0 Å for P and 0.9 Å for Os", "hse06_gap_eV": 1.38, "r2scan_rvv10_gap_without_spin_orbit_coupling_eV": 0.92, "spin_orbit_coupling_included": true, "bare_ionisation_energy_eV": 6.28, "bare_electron_affinity_eV": 4.9}, "film": {"formula": "HgIn", "space_group": "R-3m", "lattice_lengths_A": [3.67, 3.67, 12.975], "face": "(01-12)", "cells_in_the_ending": 1, "outer_planes_before_relaxing": "HgIn, HgIn at 2.9 Å", "on_the_relaxed_bare_face": "each element's outermost atom lies at a depth of 0.0 Å for Hg and 0.4 Å for In", "note": "The lattice lengths are the unstrained crystal's, and the bare levels the strained film's.", "bare_work_function_eV": 4.03}, "fit": "5 cells of HgIn(01-12) on 6 of OsP₂(010), with [4-3-11] along [001], in 89.5 Å² and 194 atoms; the film is strained by +4.2% and −2.9% in the plane and −0.7% along its normal", "values": {"electron_barrier_eV": 0.12, "hole_barrier_eV": 1.26, "work_of_separation_J_per_m2": 1.39, "shortest_distance_across_A": 2.68, "interface_dipole_eV": -0.99}, "standard_errors": {"electron_barrier_eV": 0.2, "hole_barrier_eV": 0.2, "interface_dipole_eV": 0.2}, "definitions": {"electron_barrier_eV": "The substrate's conduction edge less the Fermi level.", "hole_barrier_eV": "The Fermi level less the substrate's valence edge.", "work_of_separation_J_per_m2": "The energy to part the interface into two relaxed slabs, with the film still strained.", "shortest_distance_across_A": "The shortest distance between an atom of the substrate and one of the film.", "interface_dipole_eV": "How far joining raises the film's levels against the substrate's, from where a common vacuum level puts them.", "standard_errors": "Rough allowances for tied endings, a field in a slab, charge in r²SCAN's bands or a semimetal's gap on the k-mesh. They aren't statistical, and leave out the method's own error."}, "search": ["the learned potential PET-MAD, with D3's dispersion, relaxed 32 placings, and has a work of separation of 1.64 J/m² for this one", "OsP₂ ends, before relaxing and in one cell of its face, in P, Os at 0.7 Å, P at 1.5 Å, P at 2.9 Å", "HgIn ends, before relaxing and in one cell of its face, in HgIn, HgIn at 2.9 Å"], "other_endings": [], "bonding": "shortest distance across 2.68 Å (In–P, the film's atom first); contacts within 1.17 times their covalent radii and 0.7 Å of both atoms' shortest: In–P 5.6 per nm² at 2.68–2.83 Å, In–Os 5.6 per nm² at 2.81–3.05 Å, Hg–Os 3.4 per nm² at 2.90–3.13 Å", "structure": {"cell_A": [[-8.794, 0.0, 0.0], [-2.931, -10.176, 0.0], [0.0, 0.0, 50.4]], "symbols": "P Os P P Os P P Os P P Os P P Os P P Os P P Os P P Os P P Os P P Os P P Os P P Os P P Os P P Os P P Os P P Os P P Os P P Os P P Os P P Os P P Os P P Os P P Os P P Os P P Os P P Os P P Os P P Os P P Os P P Os P P Os P P Os P P Os P P Os P P Os P P Os P P Os P P Os P P Os P P Os P P Os P P Os P P Os P P Os P P Os P P Os P P Os P P Os P Hg In Hg In Hg In Hg In Hg In Hg In Hg In Hg In Hg In Hg In Hg In Hg In Hg In Hg In Hg In Hg In Hg In Hg In Hg In Hg In Hg In Hg In Hg In Hg In Hg In", "substrate_atoms": 144, "positions_from_the_learned_potential_A": [[-8.79, -0.82, 7.33], [-7.33, -2.48, 8.19], [-8.79, -4.21, 8.82], [-7.33, -1.72, 10.28], [-8.79, -5.08, 11.04], [-7.33, -3.39, 11.78], [-8.79, -0.83, 13.23], [-7.33, -2.54, 13.98], [-8.79, -4.26, 14.72], [-7.33, -1.72, 16.17], [-8.79, -5.09, 16.92], [-7.33, -3.37, 17.67], [-8.79, -0.83, 19.12], [-7.33, -2.54, 19.87], [-8.79, -4.26, 20.62], [-7.33, -1.72, 22.07], [-8.79, -5.09, 22.82], [-7.33, -3.37, 23.57], [-8.79, -0.84, 25.02], [-7.33, -2.54, 25.77], [-8.79, -4.27, 26.5], [-7.35, -1.67, 27.97], [-8.8, -5.04, 28.64], [-7.34, -3.36, 29.41], [-5.86, -0.82, 7.33], [-4.4, -2.48, 8.19], [-5.86, -4.21, 8.82], [-4.4, -1.72, 10.28], [-5.86, -5.08, 11.04], [-4.39, -3.39, 11.78], [-5.86, -0.83, 13.23], [-4.4, -2.54, 13.98], [-5.86, -4.26, 14.72], [-4.4, -1.72, 16.17], [-5.86, -5.09, 16.92], [-4.4, -3.37, 17.67], [-5.86, -0.83, 19.12], [-4.4, -2.54, 19.87], [-5.86, -4.26, 20.62], [-4.4, -1.72, 22.07], [-5.86, -5.09, 22.82], [-4.4, -3.37, 23.57], [-5.86, -0.84, 25.02], [-4.4, -2.54, 25.76], [-5.86, -4.25, 26.54], [-4.4, -1.67, 27.93], [-5.86, -5.05, 28.72], [-4.38, -3.33, 29.4], [-8.79, -5.9, 7.33], [-7.33, -7.56, 8.19], [-8.79, -9.3, 8.82], [-7.33, -6.81, 10.28], [-8.79, -10.17, 11.04], [-7.33, -8.48, 11.78], [-8.79, -5.92, 13.23], [-7.33, -7.63, 13.98], [-8.79, -9.35, 14.72], [-7.33, -6.8, 16.17], [-5.86, 0.0, 16.92], [-7.33, -8.46, 17.67], [-8.79, -5.92, 19.12], [-7.33, -7.63, 19.87], [-8.79, -9.35, 20.62], [-7.33, -6.8, 22.07], [-5.86, 0.0, 22.82], [-7.33, -8.46, 23.57], [-8.79, -5.93, 25.02], [-7.33, -7.63, 25.75], [-8.79, -9.36, 26.51], [-7.33, -6.75, 27.91], [-8.79, -10.14, 28.66], [-7.34, -8.44, 29.36], [-2.93, -0.82, 7.33], [-1.47, -2.48, 8.19], [-2.93, -4.21, 8.82], [-1.46, -1.72, 10.28], [-2.93, -5.08, 11.04], [-1.46, -3.39, 11.78], [-2.93, -0.83, 13.23], [-1.47, -2.54, 13.98], [-2.93, -4.26, 14.72], [-1.47, -1.72, 16.17], [-2.93, -5.09, 16.92], [-1.47, -3.37, 17.67], [-2.93, -0.83, 19.12], [-1.47, -2.54, 19.87], [-2.93, -4.26, 20.62], [-1.47, -1.72, 22.07], [-2.93, -5.09, 22.82], [-1.47, -3.37, 23.57], [-2.93, -0.84, 25.02], [-1.47, -2.54, 25.76], [-2.93, -4.26, 26.53], [-1.45, -1.65, 27.93], [-2.92, -5.04, 28.68], [-1.45, -3.32, 29.38], [-5.86, -5.9, 7.33], [-4.4, -7.56, 8.19], [-5.86, -9.3, 8.82], [-4.4, -6.81, 10.28], [-5.86, -10.17, 11.04], [-4.39, -8.48, 11.78], [-5.86, -5.92, 13.23], [-4.4, -7.63, 13.98], [-5.86, -9.35, 14.72], [-4.4, -6.8, 16.17], [-2.93, 0.0, 16.92], [-4.4, -8.46, 17.67], [-5.86, -5.92, 19.12], [-4.4, -7.63, 19.87], [-5.86, -9.35, 20.62], [-4.4, -6.8, 22.07], [-2.93, 0.0, 22.82], [-4.4, -8.46, 23.57], [-5.86, -5.91, 25.03], [-4.4, -7.62, 25.75], [-5.86, -9.35, 26.5], [-4.39, -6.75, 27.9], [-5.86, -10.11, 28.66], [-4.41, -8.41, 29.35], [-2.93, -5.9, 7.33], [-10.26, -7.56, 8.19], [-2.93, -9.3, 8.82], [-10.26, -6.81, 10.28], [-2.93, -10.17, 11.04], [-10.26, -8.48, 11.78], [-2.93, -5.92, 13.23], [-10.26, -7.63, 13.98], [-2.93, -9.35, 14.72], [-10.26, -6.8, 16.17], [0.0, 0.0, 16.92], [-10.26, -8.46, 17.67], [-2.93, -5.92, 19.12], [-10.26, -7.63, 19.87], [-2.93, -9.35, 20.62], [-10.26, -6.8, 22.07], [0.0, 0.0, 22.82], [-10.26, -8.46, 23.57], [-2.93, -5.92, 25.03], [-10.26, -7.63, 25.77], [-2.93, -9.35, 26.52], [-10.26, -6.77, 27.97], [-2.94, -10.1, 28.67], [-10.25, -8.45, 29.39], [-6.39, -6.92, 43.07], [-3.46, -5.9, 42.76], [-2.56, -4.67, 40.11], [-5.5, -5.73, 40.06], [-4.86, -4.83, 37.31], [-4.86, -7.88, 37.31], [-4.07, -8.08, 33.26], [-3.91, -5.51, 34.61], [-4.37, -3.22, 32.83], [-4.43, -6.3, 30.98], [-6.39, -0.81, 43.07], [-6.39, -9.97, 42.76], [-5.49, -8.74, 40.11], [-8.43, -9.8, 40.06], [-7.79, -8.9, 37.31], [-4.86, -1.77, 37.31], [-4.25, -0.72, 34.65], [-6.63, -7.52, 34.88], [-6.91, -9.04, 32.35], [-3.06, -1.46, 30.99], [-9.33, -4.88, 43.07], [-6.39, -3.86, 42.76], [-5.49, -2.64, 40.11], [-8.43, -3.69, 40.06], [-7.79, -2.79, 37.31], [-7.79, -5.84, 37.31], [-6.89, -4.91, 33.54], [-6.94, -2.12, 34.49], [-6.12, -1.04, 31.26], [-7.43, -6.17, 30.96], [-3.46, -8.95, 43.07], [-9.32, -7.93, 42.76], [-8.42, -6.71, 40.11], [-2.57, -7.76, 40.06], [-10.72, -6.86, 37.31], [-10.72, -9.91, 37.31], [-10.19, -9.36, 34.52], [-9.58, -6.37, 34.58], [-1.73, -5.38, 31.39], [-9.73, -8.09, 31.95], [-3.46, -2.85, 43.07], [-9.32, -1.83, 42.76], [-8.42, -0.6, 40.11], [-2.57, -1.65, 40.06], [-1.93, -0.76, 37.31], [-1.93, -3.81, 37.31], [-1.5, -3.53, 34.27], [-1.25, -0.65, 34.42], [-0.32, -0.19, 31.48], [-8.6, -3.03, 31.77]], "relaxed_positions_A": [[-8.79, -0.82, 7.33], [-7.33, -2.48, 8.19], [-8.79, -4.21, 8.82], [-7.33, -1.72, 10.28], [-8.79, -5.08, 11.04], [-7.33, -3.39, 11.78], [-8.79, -0.83, 13.23], [-7.33, -2.54, 13.98], [-8.79, -4.26, 14.72], [-7.33, -1.72, 16.17], [-8.79, -5.09, 16.92], [-7.33, -3.37, 17.67], [-8.79, -0.83, 19.12], [-7.33, -2.54, 19.87], [-8.79, -4.26, 20.62], [-7.33, -1.72, 22.07], [-8.79, -5.09, 22.82], [-7.33, -3.37, 23.57], [-8.79, -0.84, 25.02], [-7.33, -2.55, 25.77], [-8.79, -4.27, 26.53], [-7.33, -1.69, 27.97], [-8.79, -5.06, 28.67], [-7.34, -3.36, 29.45], [-5.86, -0.82, 7.33], [-4.4, -2.48, 8.19], [-5.86, -4.21, 8.82], [-4.4, -1.72, 10.28], [-5.86, -5.08, 11.04], [-4.39, -3.39, 11.78], [-5.86, -0.83, 13.23], [-4.4, -2.54, 13.98], [-5.86, -4.26, 14.72], [-4.4, -1.72, 16.17], [-5.86, -5.09, 16.92], [-4.4, -3.37, 17.67], [-5.86, -0.83, 19.12], [-4.4, -2.54, 19.87], [-5.86, -4.26, 20.62], [-4.4, -1.72, 22.07], [-5.86, -5.09, 22.82], [-4.4, -3.37, 23.57], [-5.86, -0.84, 25.02], [-4.4, -2.54, 25.76], [-5.86, -4.26, 26.54], [-4.39, -1.69, 27.94], [-5.85, -5.05, 28.7], [-4.38, -3.32, 29.45], [-8.79, -5.9, 7.33], [-7.33, -7.56, 8.19], [-8.79, -9.3, 8.82], [-7.33, -6.81, 10.28], [-8.79, -10.17, 11.04], [-7.33, -8.48, 11.78], [-8.79, -5.92, 13.23], [-7.33, -7.63, 13.98], [-8.79, -9.35, 14.72], [-7.33, -6.8, 16.17], [-5.86, 0.0, 16.92], [-7.33, -8.46, 17.67], [-8.79, -5.92, 19.12], [-7.33, -7.63, 19.87], [-8.79, -9.35, 20.62], [-7.33, -6.8, 22.07], [-5.86, 0.0, 22.82], [-7.33, -8.46, 23.57], [-8.8, -5.92, 25.01], [-7.32, -7.62, 25.75], [-8.79, -9.35, 26.53], [-7.32, -6.77, 27.91], [-8.79, -10.14, 28.66], [-7.31, -8.43, 29.38], [-2.93, -0.82, 7.33], [-1.47, -2.48, 8.19], [-2.93, -4.21, 8.82], [-1.46, -1.72, 10.28], [-2.93, -5.08, 11.04], [-1.46, -3.39, 11.78], [-2.93, -0.83, 13.23], [-1.47, -2.54, 13.98], [-2.93, -4.26, 14.72], [-1.47, -1.72, 16.17], [-2.93, -5.09, 16.92], [-1.47, -3.37, 17.67], [-2.93, -0.83, 19.12], [-1.47, -2.54, 19.87], [-2.93, -4.26, 20.62], [-1.47, -1.72, 22.07], [-2.93, -5.09, 22.82], [-1.47, -3.37, 23.57], [-2.93, -0.84, 25.01], [-1.46, -2.54, 25.77], [-2.93, -4.26, 26.53], [-1.45, -1.68, 27.94], [-2.92, -5.05, 28.69], [-1.47, -3.33, 29.44], [-5.86, -5.9, 7.33], [-4.4, -7.56, 8.19], [-5.86, -9.3, 8.82], [-4.4, -6.81, 10.28], [-5.86, -10.17, 11.04], [-4.39, -8.48, 11.78], [-5.86, -5.92, 13.23], [-4.4, -7.63, 13.98], [-5.86, -9.35, 14.72], [-4.4, -6.8, 16.17], [-2.93, 0.0, 16.92], [-4.4, -8.46, 17.67], [-5.86, -5.92, 19.12], [-4.4, -7.63, 19.87], [-5.86, -9.35, 20.62], [-4.4, -6.8, 22.07], [-2.93, 0.0, 22.82], [-4.4, -8.46, 23.57], [-5.86, -5.92, 25.02], [-4.39, -7.63, 25.75], [-5.86, -9.35, 26.51], [-4.39, -6.77, 27.92], [-5.86, -10.14, 28.67], [-4.4, -8.42, 29.41], [-2.93, -5.9, 7.33], [-10.26, -7.56, 8.19], [-2.93, -9.3, 8.82], [-10.26, -6.81, 10.28], [-2.93, -10.17, 11.04], [-10.26, -8.48, 11.78], [-2.93, -5.92, 13.23], [-10.26, -7.63, 13.98], [-2.93, -9.35, 14.72], [-10.26, -6.8, 16.17], [0.0, 0.0, 16.92], [-10.26, -8.46, 17.67], [-2.93, -5.92, 19.12], [-10.26, -7.63, 19.87], [-2.93, -9.35, 20.62], [-10.26, -6.8, 22.07], [0.0, 0.0, 22.82], [-10.26, -8.46, 23.57], [-2.92, -5.92, 25.02], [-10.26, -7.64, 25.77], [-2.93, -9.35, 26.53], [-10.26, -6.77, 27.98], [-2.93, -10.12, 28.67], [-10.25, -8.46, 29.43], [-6.94, -6.82, 43.1], [-4.0, -5.8, 42.79], [-3.1, -4.58, 40.14], [-6.05, -5.63, 40.09], [-5.4, -4.73, 37.34], [-5.4, -7.78, 37.34], [-4.19, -7.98, 33.34], [-4.04, -5.56, 34.88], [-3.91, -3.26, 33.05], [-4.42, -6.21, 31.03], [-6.94, -0.72, 43.1], [-6.93, -9.87, 42.79], [-6.04, -8.65, 40.14], [-8.98, -9.7, 40.09], [-8.34, -8.8, 37.34], [-5.4, -1.68, 37.34], [-4.29, -0.78, 34.74], [-7.05, -7.28, 34.84], [-7.0, -9.04, 32.5], [-3.08, -1.41, 31.08], [-9.87, -4.79, 43.1], [-6.93, -3.77, 42.79], [-6.04, -2.54, 40.14], [-8.98, -3.59, 40.09], [-8.34, -2.7, 37.34], [-8.34, -5.75, 37.34], [-6.55, -4.74, 33.4], [-7.08, -2.09, 34.6], [-6.13, -1.01, 31.35], [-7.45, -6.23, 31.03], [-4.01, -8.86, 43.1], [-9.86, -7.84, 42.79], [-8.97, -6.61, 40.14], [-3.11, -7.67, 40.09], [-11.27, -6.77, 37.34], [-11.27, -9.82, 37.34], [-10.06, -9.28, 34.76], [-9.86, -6.19, 34.51], [-1.65, -5.41, 31.52], [-9.96, -8.2, 32.08], [-4.01, -2.75, 43.1], [-9.86, -1.73, 42.79], [-8.97, -0.51, 40.14], [-3.11, -1.56, 40.09], [-2.47, -0.66, 37.34], [-2.47, -3.71, 37.34], [-1.27, -3.31, 34.59], [-1.33, -0.43, 34.6], [-0.4, -0.2, 31.66], [-8.54, -3.04, 31.9]], "largest_force_eV_per_A": 0.037}, "notes_on_the_results": {"warnings": ["The Fermi level has reached r²SCAN's own conduction band, whose carriers hold it back, so the barriers are less sure. The edges are read just behind the relaxed atoms.", "The joined cell has rearranged, moving an atom of In in HgIn by 2.3 Å, and another search could end elsewhere.", "In the joined cell, through much of the slab of HgIn, some distances between neighbours have changed by about 0.6 Å beyond any strain, so it may no longer have the structure that is named."]}, "run_times": ["structure search with the learned potential PET-MAD and D3 (194 atoms): 264 s on 16 vCPUs (Intel Xeon).", "r²SCAN+rVV10 potentials and edges of a bulk crystal in our DFT code (6 atoms): 11 s on 16 vCPUs (AMD EPYC).", "HSE06 band edges of a bulk crystal in our DFT code (6 atoms): 7 s on 16 vCPUs (AMD EPYC).", "r²SCAN+rVV10 relaxation of a slab in our DFT code, 3 runs (50 to 194 atoms): 68 to 2,474 s each on 16 vCPUs (Intel Xeon).", "r²SCAN+rVV10 single point of a slab in our DFT code (194 atoms): 262 s on 60 vCPUs (AMD EPYC).", "r²SCAN+rVV10 single point of a slab in our DFT code, 2 runs (50 to 144 atoms): 49 to 203 s each on 16 vCPUs (AMD EPYC, Intel Xeon)."]}